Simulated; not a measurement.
{"formula": "Ba2Cu2GaF12", "space_group": "P-1", "property": "band gap", "method": {"name": "HSE06, without phonons or spin–orbit coupling", "program": "dft", "known_error": "In our tests on 44 magnetic insulators of 3d metals, HSE06 missed the measured gap, mostly an edge of absorption, by 0.7 eV on average, and was usually too wide."}, "notes": ["Whether the gap is direct is judged in the zone of the magnetic cell, which is twice as large as the crystal's primitive cell and folds its bands.", "HSE06 can hold up moments and open a false gap in a compound of more than divalent copper that is really a metal.", "The remaining notes are on the crystal's structure and ground state.", "r²SCAN can choose the wrong magnetic order, or give one to a crystal that really has none."], "caution": "The crystal's structure or ground state is in some doubt; see the notes after the results.", "structure": {"cell": {"a": 5.27, "b": 6.861, "c": 7.363, "alpha": 64.51, "beta": 70.33, "gamma": 73.81}, "sites": [["Ba", "2i", 0.2064, 0.2944, 0.2664], ["Cu", "2i", 0.4441, 0.7251, 0.3316], ["Ga", "1a", 0, 0, 0], ["F", "2i", 0.0422, 0.7208, 1.0042], ["F", "2i", 0.0947, 0.8893, 0.2606], ["F", "2i", 0.2556, 0.4681, 0.5407], ["F", "2i", 0.3271, 0.847, 0.5347], ["F", "2i", 0.3734, 1.0173, 0.8513], ["F", "2i", 0.4696, 0.4041, 0.8611]], "relaxed_in": "r²SCAN", "starting_structure": "a guess, made by putting other elements into another crystal's structure, and relaxing or resizing it with learned potentials"}, "values": {"band_gap_eV": 0.8, "gap_type": "indirect", "least_direct_gap_eV": 0.88}, "ground_state": {"method": "r²SCAN", "program": "dft", "energy_above_hull_meV_per_atom": 0, "band_gap_eV": 0.21, "magnetic_order": "antiferromagnetic", "kind_of_order_is_decided_in_this_method": false}, "notes_on_the_results": {"notes": ["The remaining notes are on the crystal's structure and ground state.", "The magnetic order is undecided, since the lowest states are too close to rank with confidence."]}, "run_times": {"this_property": ["HSE06 single point with band energies, 2 runs (34 atoms, 18 k-points, spin-polarised): 2.0 min (bands at 7 k-points) and 2.4 min (bands at 6 k-points) on 16 vCPUs (AMD EPYC).", "PBEsol+U single point, 2 runs (34 atoms, 6 k-points, spin-polarised): 20 to 23 s each on 4 vCPUs (AMD EPYC).", "PBEsol+U search for the lowest filling of the orbitals (34 atoms, 6 k-points, spin-polarised, light settings): 1.9 min on 4 vCPUs (AMD EPYC).", "HSE06 single point with band energies (34 atoms, 18 k-points, bands at 6 k-points, spin-polarised): 19 min on 16 vCPUs (AMD EPYC).", "Together these used 6.4 vCPU-hours."]}}